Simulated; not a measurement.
{"formula": "FrCuS", "space_group": "Cmcm", "property": "relaxed structure and formation energy", "method": {"name": "r²SCAN+rVV10", "program": "dft", "known_error": "On compounds with a large volume per atom in our tests, it missed measured formation enthalpies by 0.06 eV per atom and volumes by 1.7% on average."}, "notes": ["A learned potential took the relaxation's first steps, and DFT finished it. No distortion of lower symmetry was looked for, except any that an order of spins or orbitals brings, so the crystal may be unstable against one.", "The values with spin–orbit coupling rest on a further run, with no atom moved. All the others leave it out.", "The hull is built from a list of measured and predicted phases of these elements, in the same method. Most of those were relaxed by a learned potential and then loosely by DFT, which in a few left the potential's cell as it was.", "The formation energy is relative to bcc Fr (a calculated form, as the solid has never been made), fcc Cu and orthorhombic S₈.", "Nearly all the compounds of Fr from which the hull is built are copies of like elements' compounds, so a missing competing phase is likelier than usual.", "Francium has no stable isotope, so this crystal is radioactive.", "r²SCAN+rVV10 puts Cu's and Ag's filled d levels too high, so such a compound's gap is typically 0.6 to 1.1 eV too narrow, and can close."], "caution": "Some of these results are doubtful; see the notes after them.", "structure": {"cell": {"a": 5.359, "b": 14.984, "c": 5.078}, "sites": [["Fr", "4c", 0, 0.3522, 0.25], ["Cu", "4a", 0, 0, 0], ["S", "4c", 0, 0.1152, 0.25]], "relaxed_in": "r²SCAN+rVV10", "before_relaxation": {"source": "a guess, made by putting other elements into another crystal's structure, with its cell estimated from like compounds, by learned potentials and a fit to DFT's volumes", "space_group": "Cmcm", "cell": {"a": 5.43, "b": 15.059, "c": 5.142}, "sites": [["Fr", "4c", 0, 0.354, 0.25], ["Cu", "4a", 0, 0, 0], ["S", "4c", 0, 0.1166, 0.25]]}}, "values": {"formation_energy_eV_per_atom": -0.848, "energy_above_hull_meV_per_atom": 0, "band_gap_eV": 1.67, "gap_is_direct": true, "least_direct_gap_eV": 1.67, "density_g_per_cm3": 5.19, "volume_Å3_per_atom": 33.98, "magnetic_order": "none", "formation_energy_with_spin_orbit_eV_per_atom": -0.851, "band_gap_with_spin_orbit_eV": 1.66, "least_direct_gap_with_spin_orbit_eV": 1.66, "dimensions_of_bonding": 3, "is_polar": false, "nearest_neighbours_Å": {"Cu–S": 2.14, "Fr–S": 3.55}, "neighbours": {"Fr": "5 S (1 at 3.55 and 4 at 3.72 Å) and 4 Cu at 3.70 Å", "Cu": "2 S at 2.14 Å (180° apart) and 2 Cu at 2.54 Å", "S": "2 Cu at 2.14 Å (73° apart) and 5 Fr (1 at 3.55 and 4 at 3.72 Å)"}, "lowest_mixture_of_other_formulas": [{"formula": "Fr3Cu4S4", "space_group": "Pbam", "share_of_atoms": 0.611, "formation_energy_eV_per_atom": -0.762, "structure_is_by_analogy": true}, {"formula": "Fr3CuS2", "space_group": "R-3c", "share_of_atoms": 0.333, "formation_energy_eV_per_atom": -1.031, "structure_is_by_analogy": true}, {"formula": "Cu", "share_of_atoms": 0.056}], "energy_above_that_mixture_meV_per_atom": -39}, "notes_on_the_results": {"notes": ["Another structure of this formula, one built by analogy with a form of KCuS, in space group Pnma, lies 2 meV per atom above the crystal, which counts as a tie, and has nearly the same volume.", "The relaxed crystal is itself among the listed phases, one built by analogy with a form of CsCuS.", "No moments survive from a start with parallel spins.", "The band gap is direct, at Γ."]}, "run_times": {"relaxation_and_ground_state": ["The learned potential PET-MAD, first guess at the structure, which DFT may not use (6 atoms): 13 s on 4 vCPUs (AMD EPYC).", "r²SCAN+rVV10 single point, 3 runs (6 atoms): from 37 s (36 k-points) to 65 s (48 k-points, spin-polarised) on 4 vCPUs (Intel Xeon), summing to 2.7 min.", "r²SCAN+rVV10 relaxation (6 atoms, 48 k-points, 10 steps): 5.4 min on 4 vCPUs (Intel Xeon).", "r²SCAN+rVV10 single point with band energies, 2 runs (6 atoms, 75 k-points): 28 s (bands at 4 k-points) and 43 s (bands at 63 k-points) on 4 vCPUs (Intel Xeon).", "r²SCAN+rVV10+SOC single point with band energies (6 atoms, 36 k-points, bands at 8 k-points): 1.9 min on 4 vCPUs (Intel Xeon).", "Together these used 46 vCPU-minutes."]}}